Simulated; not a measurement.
{"formula": "Y3Mg2AgAu3", "space_group": "Amm2", "property": "orbital make-up of the electronic states", "method": {"name": "r²SCAN, with Löwdin's projections of the states", "program": "our DFT code", "known_error": "In our tests on 61 crystals, our DFT code and VASP agreed within 0.05 eV on a centre and 1 point on a share nine times in ten, but another choice of orbitals often changes a share by 10 to 60% of itself, and typically moves a centre by 0.1 eV, or by 0.3 for an early metal's d and 0.7 for a metal's p."}, "notes": ["Our DFT code projects the states on free atoms' orbitals, made orthogonal by Löwdin's method, and our own script averages over energy, so counts and shares are approximate.", "A shell's centre is the mean energy of the middle 80% of its filled states, over all its element's atoms, and its marks are the means around their 10% and 90% points. Its count includes its share of the bonds, so a formally empty shell has one too.", "Energies are from the Fermi level, and states are counted down to −12 eV, or −17 for Y 4d. A shell may have gaps between its marks, so its centre is a mean and needn't be a level. Weight in a distant band can pull a mark far out, and the centre too.", "Densities of states are of both spins, and are converged to about 5%, except beside narrow peaks and in dips. Those at the Fermi level are averaged over about 0.1 eV, so beside a steep edge they take in its tail.", "The d shell of Y is wide enough to take in part of the neighbours' states, so its weight in the filled states and at the Fermi level can be too high.", "These states are calculated without spin–orbit coupling, which would split Au 5d."], "caution": "Some of these results are doubtful; see the notes after them.", "structure": {"cell": {"a": 3.999, "b": 13.062, "c": 7.646}, "sites": [["Y", "2a", 0, 0, 0], ["Y", "4d", 0, 0.1943, 0.3654], ["Mg", "4e", 0.5, 0.1236, 0.7015], ["Ag", "2b", 0.5, 0, 0.3197], ["Au", "2a", 0, 0, 0.5924], ["Au", "4e", 0.5, 0.1728, 0.0651]], "relaxed_in": "r²SCAN", "starting_structure": "a guess, made by putting other elements into another crystal's structure, and relaxing or resizing it with learned potentials"}, "values": {"filled_shells": {"Y 4d": {"electrons_per_atom": 2.2, "centre_eV": -2.19, "lower_mark_eV": -5.6, "upper_mark_eV": -0.2}, "Ag 4d": {"electrons_per_atom": 9.8, "centre_eV": -4.94, "lower_mark_eV": -5.9, "upper_mark_eV": -4.0}, "Au 5d": {"electrons_per_atom": 9.6, "centre_eV": -5.16, "lower_mark_eV": -5.7, "upper_mark_eV": -4.3}}, "states_at_the_fermi_level_per_eV_per_atom": 0.72, "mean_states_per_eV_per_atom_in_ranges_from_the_fermi_level": {"−1.5 to 0 eV": 0.47, "−0.3 to 0 eV": 0.82, "0 to 0.3 eV": 0.68, "0 to 1.5 eV": 0.55}, "shares_at_the_fermi_level_percent": {"Y 4d": 56, "Au 5d": 3, "Ag 4d": 1, "the rest": 40}, "states_at_the_fermi_level_per_eV_per_atom_of_its_element": {"Y 4d": 1.22, "Ag 4d": 0.038, "Au 5d": 0.064}}, "ground_state": {"method": "r²SCAN", "program": "our DFT code", "energy_above_hull_meV_per_atom": 0, "magnetic_order": "none"}, "notes_on_the_results": {"notes": ["Within 1.5 eV of the Fermi level the density of states, per eV and atom and averaged over about 0.1 eV, is highest (0.84) at −0.15 eV. It stays above half of that from −0.53 to +0.93 eV. Within 1.5 eV of the Fermi level it is lowest (0.24) at −1.30 eV.", "The rest of the states lies in shells that aren't named, such as most elements' outer s, or in no orbital, as between the atoms. At the Fermi level it is so large that the named shells are a poor description. Most metals' empty p shells aren't projected on, so their neighbours' counts and shares take in part of that weight."]}, "run_times": {"this_property": ["Our DFT code, r²SCAN single point with density of states (9 atoms, 324 k-points, 1,700-point k-mesh for the density of states): 45 s on 16 vCPUs (AMD EPYC)."]}}